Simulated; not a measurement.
{"property": "ideal tensile strength", "host": "SnO2", "host_structure": "rutile-type", "load": "tension along [1 0 0]", "series": ["Ideal strengths of rutile-type SnO2", "The ideal strength of rutile-type crystals in tension along [1 0 0]"], "definition": "The crystal is stretched along [1 0 0], which is z, with its atoms and the other five stresses relaxed. The x axis is along [0 1 0]. The ideal strength is the first peak of the true stress against the engineering strain, along a path that keeps the cell's periodicity and the symmetry that the load leaves. It is an upper bound for a crystal with no defects, and real ones usually fail far below it.", "method": "r²SCAN, PBEsol and RPBE each relaxed the crystal and followed its own path, in VASP 6.6.1 (a patched build), in a cell of 6 atoms with 432 k-points and Gaussian smearing of 0.07 eV. All values are from plane waves to 600 eV and the PAW datasets Sn_d_GW and O_GW_new. Stresses were corrected for the basis's Pulay stress. An optimiser of ours relaxed whatever the load's symmetry leaves free, until what was left should change the stress by about 1% or 0.02 GPa, though a point, even the peak, can be some 6% high where the crystal is about to give way. The highest point was then nudged, within that symmetry, and relaxed again more tightly. A fall of under 2% or 0.03 GPa isn't counted as a peak. The peak is the highest calculated point, so its strain can be off by half a step, and its stress can be about 2% low. HSE06 is a single point at r²SCAN's peak, on 54 k-points. Its stress is the slope of its energy along that path, with r²SCAN's change to the finer mesh added, so it only estimates its own peak. The runs had no spin. r²SCAN's path was tested near its highest stress, and further back if it was unstable there. The test took the phonons by finite displacements (Phonopy), at the 4 wavevectors of a supercell of 24 atoms with 24 k-points, and long waves in every direction from the elastic constants under that stress. It misses instabilities at other wavevectors, and any that has healed by that strain. Wavevectors are in the conventional cell's reciprocal vectors. Gaps are those on the k-mesh. There is no spin–orbit coupling, zero-point motion or temperature.", "known_errors": "On the cases calculated so far, the main method missed its check against published measurements, most of them taken from abstracts or at second hand: the limit in tension should be at least the strength of the best whiskers, nanowires and sheets, and was 2.4 times that at the median of 31 axes. But it was over 10% below in 5, mostly fcc metals along [1 1 0], whose measurements are themselves doubtful. Over all, the order was right in 84% of the pairs whose measurements differ by over 30%. In a sample of cases, a finer k-mesh with less smearing moved most peaks by under 1%, but several metals' by up to 7%. Where a curve pauses, the mesh can also decide whether that pause counts as the first peak, and so change the value severalfold. Single points in a second code, our DFT code, on the same structures gave most peak stresses within 2%, and all over 1 GPa within 6%. Where PBEsol's peak was estimated in the same way as HSE06's, as a test, it missed that functional's own by 1% at the median, but by over 10% in a few cases.", "peak_stress_GPa": {"r2SCAN": 26.7, "PBEsol": 24.4, "RPBE": 18.2, "HSE06": 27.1}, "agreement": "The methods span 8.9 GPa, or 37% of their mean size.", "strain_at_the_peak_percent": {"r2SCAN": 27.5, "PBEsol": 27.5, "RPBE": 25.0}, "how_the_path_ends": {"r2SCAN, PBEsol and RPBE": "The stress passes through a smooth peak."}, "earlier_instability": "In r²SCAN the path becomes unstable at about 23.1% strain and 25.7 GPa, which is 96% of its highest stress, by a soft phonon at q = (0, 0, 0.5). Beyond that the crystal would leave this path. It may fail there, or turn into a less symmetric form that carries more, which wasn't followed.", "peak_stress_over_modulus_under_this_load_r2SCAN": 0.214, "unstrained_crystal": {"space_group": "P4_2/mnm (136)", "conventional_cell_to_which_the_indices_refer": {"r2SCAN": {"a_ang": 4.762, "c_ang": 3.203}, "PBEsol": {"a_ang": 4.769, "c_ang": 3.211}, "RPBE": {"a_ang": 4.876, "c_ang": 3.251}}, "modulus_under_this_load_from_the_elastic_constants_r2SCAN_GPa": 125, "the_same_from_a_parabola_through_the_path's_first_three_points_r2SCAN_GPa": 128, "structure_r2SCAN": {"cell_ang": [[0.0, 0.0, 4.762], [4.762, 0.0, 0.0], [0.0, 3.203, 0.0]], "atoms_ang": ["Sn 0.000 0.000 0.000", "Sn 2.381 1.601 2.381", "O 1.457 0.000 1.457", "O 3.305 0.000 3.305", "O 3.838 1.601 0.924", "O 0.924 1.601 3.838"]}}, "path_r2SCAN": {"columns": ["strain_percent", "stress_GPa", "energy_meV_per_atom", "volume_change_percent", "strain_along_x_percent", "strain_along_y_percent", "the_Sn–O_bond_that_stretches_most_ang", "gap_eV"], "rows": ["0.0 | -0.02 | 0.0 | 0.0 | 0.0 | 0.0 | 2.06 | 1.73", "1.0 | 1.27 | 0.5 | 0.3 | -0.6 | -0.1 | 2.065 | 1.71", "2.5 | 3.24 | 3.0 | 0.6 | -1.5 | -0.3 | 2.072 | 1.7", "5.0 | 6.58 | 12.0 | 1.2 | -3.0 | -0.7 | 2.086 | 1.69", "7.5 | 10.0 | 26.9 | 1.8 | -4.3 | -1.1 | 2.105 | 1.68", "10.0 | 13.3 | 47.6 | 2.3 | -5.6 | -1.5 | 2.126 | 1.68", "12.5 | 16.5 | 73.6 | 2.9 | -6.8 | -1.8 | 2.149 | 1.66", "15.0 | 19.4 | 104.5 | 3.6 | -7.9 | -2.2 | 2.176 | 1.63", "17.5 | 21.9 | 139.5 | 4.3 | -8.9 | -2.5 | 2.208 | 1.52", "20.0 | 23.9 | 177.7 | 5.2 | -9.7 | -2.9 | 2.243 | 1.43", "22.5 | 25.4 | 218.5 | 6.3 | -10.4 | -3.2 | 2.282 | 1.37", "25.0 | 26.4 | 260.7 | 7.3 | -11.0 | -3.5 | 2.323 | 1.31", "27.5 | 26.7 | 303.6 | 8.4 | -11.6 | -3.8 | 2.367 | 1.28", "30.0 | 26.6 | 346.5 | 9.6 | -12.1 | -4.1 | 2.413 | 1.25", "32.5 | 26.3 | 388.6 | 10.9 | -12.5 | -4.3 | 2.459 | 1.22", "35.0 | 25.4 | 429.2 | 12.3 | -12.8 | -4.6 | 2.509 | 1.2"]}, "tests_of_stability_r2SCAN": {"columns": ["strain_percent", "lowest_phonon", "stiffness_of_the_softest_long_wave_GPa"], "rows": ["15.0 | 2.47 THz at q = (0.5, 0.5, 0) | 40.2", "22.5 | 1.01 THz at q = (0, 0, 0.5) | 26.0", "25.0 | 1.83i THz at q = (0, 0, 0.5) | 18.2"]}, "path_PBEsol_strain_percent_and_stress_GPa": "0.0 -0.04; 1.0 1.11; 2.5 2.81; 5.0 5.75; 7.5 8.76; 10.0 11.7; 12.5 14.6; 15.0 17.2; 17.5 19.5; 20.0 21.4; 22.5 22.7; 25.0 23.7; 27.5 24.4; 30.0 24.3; 32.5 24.2; 35.0 23.6", "path_RPBE_strain_percent_and_stress_GPa": "0.0 0.01; 1.0 1.09; 2.5 2.74; 5.0 5.47; 7.5 8.15; 10.0 10.7; 12.5 13.0; 15.0 14.9; 17.5 16.4; 20.0 17.5; 22.5 18.0; 25.0 18.2; 27.5 17.9; 30.0 17.3", "at_the_highest_stress_r2SCAN": {"space_group": "Pnnm (58)", "stresses_xx_yy_zz_yz_xz_xy_GPa_tension_positive": [0.05, 0.03, 26.7, 0.0, 0.0, 0.0], "bonds_in_the_cell_with_their_lengths_unstrained_and_here_ang": ["4 Sn–O: 2.06 to 2.37", "8 Sn–O: 2.07 to 2.05"], "structure": {"cell_ang": [[0.0, 0.0, 6.072], [4.21, 0.0, 0.0], [0.0, 3.081, 0.0]], "atoms_ang": ["Sn 0.000 0.000 0.000", "Sn 2.105 1.540 3.036", "O 1.168 0.000 2.059", "O 3.042 0.000 4.013", "O 3.273 1.540 0.977", "O 0.937 1.540 5.095"]}}, "gaps_there_on_HSE06's_mesh_eV": {"HSE06": 2.23, "r2SCAN": 1.31}, "run_times": ["r²SCAN relaxation of the crystal, in VASP (6 atoms): 297 s on 16 vCPUs (AMD EPYC).", "r²SCAN relaxations along the path, in VASP, 2 runs (6 atoms): 177 to 1,262 s each on 16 vCPUs (AMD EPYC).", "HSE06 single point at the peak, in VASP (6 atoms): 792 s on 32 vCPUs (AMD EPYC).", "r²SCAN single point at the peak, in VASP (6 atoms): 37 s on 16 vCPUs (AMD EPYC).", "r²SCAN phonons and stiffness of the unstrained crystal, in VASP (24 atoms): 916 s on 32 vCPUs (AMD EPYC).", "r²SCAN phonons and stiffness of the strained crystal, in VASP, 3 runs (24 atoms): 1,146 to 1,274 s each on 32 vCPUs (AMD EPYC).", "PBEsol relaxation of the crystal, in VASP (6 atoms): 64 s on 16 vCPUs (AMD EPYC).", "PBEsol relaxations along the path, in VASP (6 atoms): 488 s on 16 vCPUs (AMD EPYC).", "RPBE relaxation of the crystal, in VASP (6 atoms): 69 s on 16 vCPUs (AMD EPYC).", "RPBE relaxations along the path, in VASP (6 atoms): 511 s on 16 vCPUs (AMD EPYC)."]}